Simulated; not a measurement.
{"formula": "Ag6SbO6", "space_group": "P-31c", "property": "magnetic ground state among collinear orders", "method": {"name": "r²SCAN", "program": "dft", "known_error": "On oxides and halides that come out as metals without a U in our tests, it told rightly whether a magnet has a net moment or is an antiferromagnet in 25 of 44, and gave moments to 32 of 38 that have no magnetic order. Its competing phases and elements may have used any of our builds. Put on one zero, their energies agreed within 0.13 meV per atom in nine of ten, but about one magnetic run in fifty ended in another state."}, "notes": ["The moments are spins alone, and a site's is that within a sphere whose radius is about 0.4 of its atom's shortest bond.", "A label such as Ag1 counts that element's sites, in the structure's order.", "The values with spin–orbit coupling rest on a further run, with no atom moved and the spins started along c. All the others leave it out.", "Without a U, r²SCAN can turn an insulating oxide or halide with moments into a metal.", "r²SCAN can give a metal moments that are too large, or that the real one lacks, and can choose the wrong order."], "caution": "Some of these results are doubtful; see the notes after them.", "structure": {"cell": {"a": 5.872, "c": 12.334}, "sites": [["Ag", "2c", "1/3", "2/3", 0.25], ["Ag", "4e", 0, 0, 0.1188], ["Ag", "6g", 0.5, 0, 0], ["Sb", "2d", "2/3", "1/3", 0.25], ["O", "12i", 0.0412, 0.3958, 0.6583]], "relaxed_in": "r²SCAN", "starting_structure": "a guess, made by putting other elements into another crystal's structure, and relaxing or resizing it with learned potentials"}, "values": {"magnetic_order": "ferromagnetic", "kind_of_order_is_decided_in_this_method": false, "net_moment_μB_per_formula_unit": 0.99, "magnetisation_T": 0.063, "site_moments_μB": {"Ag1": 0.34, "O": 0.09}, "spin_polarisation_at_fermi_level_percent": -88, "with_spin_orbit": {"sizes_of_spin_moments_μB": {"Ag": {"from": 0.02, "to": 0.34}}, "net_spin_moment_μB_per_formula_unit": 0.98}, "without_it_on_the_same_k_points": {"sizes_of_spin_moments_μB": {"Ag": {"from": 0.02, "to": 0.34}}, "net_spin_moment_μB_per_formula_unit": 0.99}, "list_of_orders": [{"order": "parallel spins", "energy_meV_per_magnetic_atom": 0}, {"order": "spins opposed in none of the Ag1–Ag1 pairs at 5.87 Å and half at 7.04 Å", "energy_meV_per_magnetic_atom": 3.5}, {"order": "spins opposed in none of the Ag1–Ag1 pairs at 5.87 Å and all at 7.04 Å", "energy_meV_per_magnetic_atom": 8.0}, {"order": "spins opposed in 2/3 of the Ag1–Ag1 pairs at 5.87 Å and 2/3 at 7.04 Å", "energy_meV_per_magnetic_atom": 12.4}]}, "ground_state": {"method": "r²SCAN", "program": "dft", "energy_above_hull_meV_per_atom": 0}, "notes_on_the_results": {"notes": ["By their coarse meshes of k-points, the list's energies can be several meV off.", "The polarisation is averaged over about 0.1 eV, and is negative since it favours the minority spin.", "The magnetic order is undecided, since the lowest states are too close to rank with confidence. One of them has opposed spins and no net moment, and the values are for another.", "This is the lowest state found from 17 collinear starts. The list's distances and energies, per magnetic atom, are from rougher runs with fewer k-points, on the structure relaxed from parallel spins. With the full k-points, and relaxed only where that promised a gain, the best other state lies 1.5 meV per magnetic atom higher. The list leaves out further states, from +12.6 up. The atoms that count as magnetic here are 1/6 of the Ag.", "The Ag ions lie on a symmetry axis and, by a rough count from the net moment, may have their d level partly filled. Uniform strains that split it led to no clearly lower state, but no run started from a Jahn–Teller distortion that alternates from ion to ion. So r²SCAN could have missed a gap that needs such a distortion, or an order of the orbitals or charges.", "The majority spin has a gap of 0.10 eV, with the Fermi level within 0.05 eV of its lower edge."]}}